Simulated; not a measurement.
{"formula": "MgZn3(CO3)4", "space_group": "R-3", "property": "effective masses", "method": {"name": "r²SCAN without spin–orbit coupling or phonons, as the bare bands' conductivity masses, averaged over each edge's carriers at 300 K", "program": "The DFT code and BoltzTraP2 26.3.1", "known_error": "We have no test on bands as narrow as its holes', whose masses depend strongly on the functional, and whose real carriers often hop as small polarons, while in our tests the electrons' masses of 12 semiconductors were 8% off HSE06's."}, "notes": ["A carrier's mass is the harmonic mean over directions.", "The distance to the next band is the least at one k-point, among the states within 0.1 eV of the edge.", "Values are capped at 50 mₑ. A heavier mass is only rough, and the interpolation's noise can make it far too light.", "The calculated cell is nearly 2 copies of a smaller one. That folds the bands, so the next band can be the same one, brought from another wavevector.", "The remaining notes are on the crystal's structure and ground state.", "The gap in r²SCAN is typically 20 to 30% too narrow, by our tests."], "structure": {"cell": {"a": 4.647, "c": 29.899}, "sites": [["Mg", "3a", 0, 0, 0], ["Zn", "3b", 0, 0, 0.5], ["Zn", "6c", 0, 0, 0.2502], ["C", "6c", 0, 0, 0.125], ["C", "6c", 0, 0, 0.375], ["O", "18f", 0.0003, 0.2767, 0.875], ["O", "18f", 0.0041, 0.7256, 0.6251]], "relaxed_in": "r²SCAN", "starting_structure": "a guess, made by putting other elements into another crystal's structure, and relaxing or resizing it with learned potentials"}, "values": {"electron_mass_mₑ": 0.8, "electron_masses_by_direction_mₑ": {"in the ab plane": 0.59, "along c": 3.0}, "electron_density_of_states_mass_mₑ": 0.99, "effective_density_of_conduction_states_at_300_K_per_cm3": 2.5e+19, "distance_to_the_next_conduction_band_eV": 0.09, "hole_mass_mₑ": 3.3, "hole_masses_by_direction_mₑ": {"in the ab plane": 2.2, "along c": "over 50"}, "hole_density_of_states_mass_mₑ": 13, "effective_density_of_valence_states_at_300_K_per_cm3": 1.1e+21, "distance_to_the_next_valence_band_eV": 0.03}, "ground_state": {"method": "r²SCAN", "program": "dft", "energy_above_hull_meV_per_atom": 0, "magnetic_order": "none"}, "notes_on_the_results": {"notes": ["Holes: 2.22 mₑ in the ab plane and 1100 along c, with a harmonic mean of 3.33. Their density-of-states mass, with all bands and valleys, is 12.6 mₑ. At the edge's own wavevector, the next band lies 0.27 eV lower. Among the states within 0.1 eV of the edge, that vertical distance falls to about 0.03 eV."]}, "run_times": {"this_property": ["r²SCAN single point with band energies, 5 runs (20 atoms, 50 k-points): from 7 s (bands at 56 k-points) to 25 s (bands at 320 k-points) on 16 vCPUs (AMD EPYC), summing to 73 s.", "BoltzTraP2, band interpolation and Boltzmann transport (20 atoms, 6 bands, 573 irreducible k-points): 8 s on 4 vCPUs (AMD EPYC).", "Together these used 20 vCPU-minutes."]}}